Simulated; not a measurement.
{"material": "I4₁/a BaMoO₄(101) on P6₃/m Si₃N₄(11-20)", "family": "junctions of semiconductors and insulators", "design": {"substrate": "Si3N4", "film": "BaMoO4", "fit": 1}, "method": "One abrupt interface between two stoichiometric slabs in vacuum, at 0 K, with the film strained to the substrate. Each crystal was relaxed beforehand in r²SCAN+rVV10 in VASP. The learned potential PET-MAD ranked its faces and endings, and with D3 chose the arrangement, and but for a ferromagnet set the film's thinning and inner displacements and each slab's far face, which DFT holds as they are. r²SCAN+rVV10 in our DFT code (PAW, 480 eV, dipole correction) relaxed up to 6 Å on each side of the interface, and the same atoms of each slab alone, for up to three pairs of endings. The values are those of the pair with the highest work of separation less what its two cuts cost in the potential. Band edges are those of the unstrained bulk crystals in HSE06, plus any spin–orbit shift from r²SCAN in VASP, lined up by the atoms' potentials in each slab's middle, and followed to the interface along any field there.", "check_against_measurements": {"summary": "The valence offsets were compared with published measurements on 103 pairs, whatever face was measured, and the conduction offsets on 40, many of them derived from measured gaps. They were 0.91 and 0.93 eV off (root mean square). Half of the valence offsets were within 0.38 eV, but 19 missed by over 1 eV, and the worst by 3.9 eV. Sorted afterwards, those with a face that is said to be made neutral by a partly filled plane, or with a warning of a field, did no better than predicting no change, and those with a gap of over 6 eV were about 1.2 eV off. The work and the dipole are unchecked. About a fifth of the library was added after this comparison: most of its magnets, ordered alloys and semimetals, every crystal of over 24 atoms, and those with Pr, Nd or a noble gas.", "properties": {"valence offset": {"bar": "missed, with a mean error in a change of 0.92 eV, against a bar of 0.35 and 1.76 for predicting no change", "least_change_taken_as_resolved": "0.95 eV"}, "conduction offset": {"bar": "missed, with a mean error in a change of 0.70 eV, against a bar of 0.35 and 1.42 for predicting no change", "least_change_taken_as_resolved": "0.95 eV"}}}, "warnings": ["Nothing tests whether the two crystals would react, or whether this interface could be grown. Other faces, endings or oxygen contents can give very different values."], "caution": "Some of these results are doubtful; see the notes after them.", "substrate": {"formula": "Si3N4", "space_group": "P6_3/m", "lattice_lengths_A": [7.597, 7.597, 2.903], "face": "(11-20)", "cells_in_the_ending": 1, "outer_planes_before_relaxing": "Si₂N, N at 1.1 Å, N at 1.4 Å, SiN₂ at 2.3 Å", "hse06_gap_eV": 5.79, "spin_orbit_coupling_included": false, "bare_ionisation_energy_eV": 6.65, "bare_electron_affinity_eV": 0.86}, "film": {"formula": "BaMoO4", "space_group": "I4_1/a", "lattice_lengths_A": [5.588, 5.588, 12.626], "face": "(101)", "cells_in_the_ending": 1, "outer_planes_before_relaxing": "BaO, O at 0.5 Å, O at 1.0 Å, MoO at 1.4 Å", "hse06_gap_eV": 5.52, "spin_orbit_coupling_included": true, "bare_ionisation_energy_eV": 6.56, "bare_electron_affinity_eV": 1.04}, "fit": "2 cells of BaMoO₄(101) on 2 of Si₃N₄(11-20), with [010] along [0001], in 76.4 Å² and 236 atoms; the film is strained by +3.9% and −4.7% in the plane and +0.2% along its normal", "values": {"valence_offset_eV": -2.81, "conduction_offset_eV": -3.08, "work_of_separation_J_per_m2": 2.18, "shortest_distance_across_A": 1.63, "interface_dipole_eV": -2.9, "alignment": "staggered (type II), with the lower conduction edge in BaMoO₄ and the higher valence edge in Si₃N₄"}, "standard_errors": {"valence_offset_eV": 0.07, "conduction_offset_eV": 0.07}, "definitions": {"valence_offset_eV": "The film's valence edge less the substrate's.", "conduction_offset_eV": "The film's conduction edge less the substrate's.", "work_of_separation_J_per_m2": "The energy to part the interface into two relaxed slabs, with the film still strained.", "shortest_distance_across_A": "The shortest distance between an atom of the substrate and one of the film.", "interface_dipole_eV": "How far joining raises the film's levels against the substrate's, from where a common vacuum level puts them.", "standard_errors": "Rough allowances for tied endings, a field in a slab or charge in r²SCAN's bands. They aren't statistical, and leave out the method's own error."}, "search": ["the learned potential PET-MAD, with D3's dispersion, relaxed 32 placings of 2 pairs of endings, and has a work of separation of 2.13 J/m² for this one", "Si₃N₄ ends, before relaxing and in one cell of its face, in Si₂N, N at 1.1 Å, N at 1.4 Å, SiN₂ at 2.3 Å", "BaMoO₄ ends, before relaxing and in one cell of its face, in BaO, O at 0.5 Å, O at 1.0 Å, MoO at 1.4 Å"], "other_endings": ["in the same DFT with Si₃N₄ ending in N, Si₂N at 1.0 Å, N at 1.4 Å, SiN₂ at 2.4 Å, which ranks 0.59 J/m² behind: valence offset +0.99 eV, conduction offset +0.72 eV, dipole −2.50 eV and work of separation 1.11 J/m²"], "bonding": "shortest distance across 1.63 Å (O–Si, the film's atom first); contacts within 1.17 times their covalent radii and 0.7 Å of both atoms' shortest: O–Si 3.9 per nm² at 1.63–1.66 Å, Ba–N 9.2 per nm² at 2.61–3.10 Å, Ba–Si 1.3 per nm² at 3.16 Å", "structure": {"cell_A": [[5.805, 0.0, 0.0], [0.0, 13.159, 0.0], [0.0, 0.0, 53.76]], "symbols": "Si N Si N N Si N N Si N N Si N Si Si N Si N N Si N N Si N N Si N Si Si N Si N N Si N N Si N N Si N Si Si N Si N N Si N N Si N N Si N Si Si N Si N N Si N N Si N N Si N Si Si N Si N N Si N N Si N N Si N Si Si N Si N N Si N N Si N N Si N Si Si N Si N N Si N N Si N N Si N Si Si N Si N N Si N N Si N N Si N Si Si N Si N N Si N N Si N N Si N Si Ba O O O Mo O O Mo O O O Ba Ba O O O Mo O O Mo O O O Ba Ba O O O Mo O O Mo O O O Ba Ba O O O Mo O O Mo O O O Ba Ba O O O Mo O O Mo O O O Ba Ba O O O Mo O O Mo O O O Ba Ba O O O Mo O O Mo O O O Ba Ba O O O Mo O O Mo O O O Ba", "substrate_atoms": 140, "positions_from_the_learned_potential_A": [[0.72, 1.4, 6.92], [2.17, 0.31, 6.93], [2.18, 12.03, 7.75], [0.72, 11.3, 8.13], [0.72, 2.19, 8.43], [2.17, 2.75, 9.26], [2.18, 4.4, 9.48], [0.73, 8.76, 9.44], [0.73, 10.37, 9.75], [2.18, 11.07, 10.43], [2.18, 1.89, 10.79], [0.73, 7.73, 10.79], [2.18, 6.8, 10.9], [2.18, 5.08, 11.03], [0.72, 1.51, 11.65], [0.72, 12.95, 11.87], [2.18, 12.02, 11.89], [0.72, 4.63, 11.9], [0.73, 8.77, 12.24], [2.18, 9.24, 13.03], [2.18, 10.97, 13.24], [0.73, 2.19, 13.24], [0.73, 3.91, 13.46], [2.18, 4.41, 14.26], [2.18, 8.55, 14.61], [0.73, 1.15, 14.62], [2.18, 0.2, 14.65], [2.18, 11.64, 14.84], [0.73, 8.1, 15.45], [0.73, 6.38, 15.64], [2.18, 5.43, 15.66], [0.73, 11.19, 15.67], [0.73, 2.17, 16.02], [2.18, 2.67, 16.83], [2.18, 4.39, 17.04], [0.73, 8.77, 17.04], [0.73, 10.49, 17.26], [2.18, 10.99, 18.06], [2.18, 1.97, 18.41], [0.73, 7.73, 18.42], [2.18, 6.78, 18.45], [2.18, 5.06, 18.63], [0.73, 1.52, 19.25], [0.73, 12.96, 19.43], [2.18, 12.01, 19.46], [0.73, 4.61, 19.47], [0.73, 8.75, 19.82], [2.18, 9.25, 20.62], [2.18, 10.98, 20.85], [0.72, 2.16, 20.87], [0.73, 3.89, 21.03], [2.18, 4.34, 21.82], [2.19, 8.62, 22.21], [0.72, 1.12, 22.24], [2.17, 0.2, 22.31], [2.16, 11.62, 22.45], [0.74, 8.12, 23.05], [0.76, 6.41, 22.96], [2.21, 5.5, 23.14], [0.72, 11.2, 23.34], [0.72, 2.07, 23.82], [2.27, 2.98, 24.3], [2.22, 4.58, 24.55], [0.71, 8.6, 24.65], [0.7, 10.24, 24.85], [2.17, 10.75, 25.73], [2.17, 2.23, 25.92], [0.7, 1.43, 25.58], [0.68, 13.03, 26.22], [2.15, 12.2, 26.61], [3.63, 1.4, 6.92], [5.08, 0.31, 6.93], [5.08, 12.03, 7.75], [3.63, 11.3, 8.13], [3.63, 2.19, 8.43], [5.08, 2.75, 9.26], [5.08, 4.4, 9.48], [3.63, 8.76, 9.44], [3.63, 10.37, 9.75], [5.08, 11.07, 10.43], [5.08, 1.89, 10.79], [3.63, 7.73, 10.79], [5.08, 6.8, 10.9], [5.08, 5.08, 11.03], [3.63, 1.51, 11.65], [3.63, 12.95, 11.87], [5.08, 12.02, 11.89], [3.63, 4.63, 11.9], [3.63, 8.77, 12.24], [5.08, 9.24, 13.03], [5.08, 10.97, 13.24], [3.63, 2.19, 13.24], [3.63, 3.91, 13.46], [5.08, 4.41, 14.26], [5.08, 8.55, 14.61], [3.63, 1.15, 14.62], [5.08, 0.2, 14.65], [5.08, 11.64, 14.84], [3.63, 8.1, 15.45], [3.63, 6.38, 15.64], [5.08, 5.43, 15.66], [3.63, 11.19, 15.67], [3.63, 2.17, 16.02], [5.08, 2.67, 16.83], [5.08, 4.39, 17.04], [3.63, 8.77, 17.04], [3.63, 10.49, 17.26], [5.08, 10.99, 18.06], [5.08, 1.97, 18.41], [3.63, 7.73, 18.42], [5.08, 6.78, 18.45], [5.08, 5.06, 18.63], [3.63, 1.52, 19.25], [3.63, 12.96, 19.43], [5.08, 12.01, 19.46], [3.63, 4.61, 19.47], [3.63, 8.75, 19.82], [5.08, 9.25, 20.62], [5.07, 10.98, 20.84], [3.62, 2.16, 20.83], [3.64, 3.88, 21.04], [5.09, 4.34, 21.83], [5.09, 8.62, 22.21], [3.62, 1.15, 22.21], [5.07, 0.2, 22.29], [5.09, 11.62, 22.45], [3.64, 8.11, 23.03], [3.66, 6.4, 22.97], [5.11, 5.5, 23.16], [3.63, 11.22, 23.28], [3.63, 2.27, 23.54], [4.98, 3.02, 24.33], [5.17, 4.61, 24.58], [3.61, 8.66, 24.62], [3.6, 10.32, 24.75], [5.03, 10.75, 25.7], [5.04, 2.23, 25.92], [3.6, 1.59, 26.59], [3.6, 13.05, 26.33], [5.03, 12.17, 26.6], [0.72, 11.3, 46.71], [5.38, 2.76, 46.84], [1.33, 0.57, 46.45], [4.29, 12.67, 45.96], [0.69, 2.02, 45.7], [4.97, 9.71, 45.42], [2.28, 11.17, 44.6], [3.6, 12.36, 44.38], [5.71, 1.63, 44.15], [2.83, 0.61, 43.64], [4.91, 11.81, 43.31], [0.7, 9.63, 43.07], [0.72, 0.33, 41.81], [2.31, 11.31, 41.6], [1.47, 2.8, 41.31], [4.35, 1.76, 40.85], [3.61, 10.77, 40.52], [4.94, 11.91, 40.27], [2.31, 0.22, 39.52], [3.64, 1.37, 39.27], [2.89, 10.38, 38.94], [2.87, 2.76, 38.48], [4.94, 0.83, 38.19], [0.72, 11.81, 37.97], [0.72, 2.48, 36.69], [2.31, 0.31, 36.48], [4.37, 11.54, 36.19], [1.45, 10.49, 35.72], [3.61, 12.92, 35.4], [4.94, 0.91, 35.15], [2.31, 2.38, 34.4], [0.74, 10.11, 34.14], [2.89, 12.53, 33.82], [5.77, 11.49, 33.36], [4.94, 2.98, 33.07], [0.72, 0.81, 32.85], [3.58, 11.17, 31.53], [2.6, 2.02, 31.33], [4.65, 0.4, 30.36], [1.2, 12.27, 30.83], [3.78, 1.99, 30.03], [2.2, 9.41, 29.83], [5.13, 11.87, 28.22], [0.62, 12.82, 29.27], [3.56, 1.78, 28.2], [0.97, 1.29, 29.0], [2.01, 12.0, 28.25], [3.72, 8.49, 27.28], [3.62, 4.72, 46.71], [2.48, 9.34, 46.84], [4.24, 7.15, 46.45], [1.39, 6.09, 45.96], [3.59, 8.6, 45.7], [2.06, 3.13, 45.42], [5.19, 4.59, 44.6], [0.7, 5.78, 44.38], [2.8, 8.21, 44.15], [5.73, 7.19, 43.64], [2.01, 5.23, 43.31], [3.6, 3.05, 43.07], [3.63, 6.9, 41.81], [5.21, 4.74, 41.6], [4.37, 9.38, 41.31], [1.45, 8.34, 40.85], [0.71, 4.19, 40.52], [2.04, 5.33, 40.27], [5.22, 6.8, 39.52], [0.74, 7.95, 39.27], [5.8, 3.8, 38.94], [5.77, 9.33, 38.48], [2.04, 7.41, 38.19], [3.62, 5.23, 37.97], [3.63, 9.06, 36.69], [5.21, 6.89, 36.48], [1.47, 4.96, 36.19], [4.35, 3.91, 35.72], [0.71, 6.34, 35.4], [2.04, 7.49, 35.15], [5.22, 8.96, 34.4], [3.64, 3.53, 34.14], [5.8, 5.95, 33.82], [2.87, 4.91, 33.36], [2.04, 9.56, 33.07], [3.62, 7.39, 32.85], [0.81, 4.55, 31.71], [5.37, 9.25, 31.14], [1.38, 7.03, 31.18], [4.37, 5.95, 30.7], [0.8, 8.39, 30.19], [5.02, 3.17, 30.21], [2.5, 3.94, 29.53], [3.53, 5.38, 29.26], [0.01, 7.93, 28.68], [2.45, 6.6, 28.57], [4.55, 5.05, 27.89], [0.99, 4.8, 26.81]], "relaxed_positions_A": [[0.72, 1.4, 6.92], [2.17, 0.31, 6.93], [2.18, 12.03, 7.75], [0.72, 11.3, 8.13], [0.72, 2.19, 8.43], [2.17, 2.75, 9.26], [2.18, 4.4, 9.48], [0.73, 8.76, 9.44], [0.73, 10.37, 9.75], [2.18, 11.07, 10.43], [2.18, 1.89, 10.79], [0.73, 7.73, 10.79], [2.18, 6.8, 10.9], [2.18, 5.08, 11.03], [0.72, 1.51, 11.65], [0.72, 12.95, 11.87], [2.18, 12.02, 11.89], [0.72, 4.63, 11.9], [0.73, 8.77, 12.24], [2.18, 9.24, 13.03], [2.18, 10.97, 13.24], [0.73, 2.19, 13.24], [0.73, 3.91, 13.46], [2.18, 4.41, 14.26], [2.18, 8.55, 14.61], [0.73, 1.15, 14.62], [2.18, 0.2, 14.65], [2.18, 11.64, 14.84], [0.73, 8.1, 15.45], [0.73, 6.38, 15.64], [2.18, 5.43, 15.66], [0.73, 11.19, 15.67], [0.73, 2.17, 16.02], [2.18, 2.67, 16.83], [2.18, 4.39, 17.04], [0.73, 8.77, 17.04], [0.73, 10.49, 17.26], [2.18, 10.99, 18.06], [2.18, 1.97, 18.41], [0.73, 7.73, 18.42], [2.18, 6.78, 18.45], [2.18, 5.06, 18.63], [0.73, 1.52, 19.25], [0.73, 12.96, 19.43], [2.18, 12.01, 19.46], [0.73, 4.61, 19.47], [0.73, 8.75, 19.82], [2.18, 9.25, 20.62], [2.17, 10.98, 20.85], [0.72, 2.16, 20.88], [0.72, 3.88, 21.02], [2.17, 4.35, 21.81], [2.17, 8.62, 22.22], [0.71, 1.13, 22.27], [2.16, 0.2, 22.33], [2.15, 11.62, 22.46], [0.72, 8.12, 23.04], [0.73, 6.4, 23.05], [2.19, 5.47, 23.12], [0.71, 11.19, 23.35], [0.7, 2.08, 23.86], [2.24, 2.98, 24.37], [2.18, 4.6, 24.56], [0.7, 8.6, 24.67], [0.7, 10.26, 24.85], [2.16, 10.74, 25.72], [2.17, 2.2, 25.95], [0.68, 1.44, 25.67], [0.66, 13.03, 26.29], [2.12, 12.16, 26.66], [3.63, 1.4, 6.92], [5.08, 0.31, 6.93], [5.08, 12.03, 7.75], [3.63, 11.3, 8.13], [3.63, 2.19, 8.43], [5.08, 2.75, 9.26], [5.08, 4.4, 9.48], [3.63, 8.76, 9.44], [3.63, 10.37, 9.75], [5.08, 11.07, 10.43], [5.08, 1.89, 10.79], [3.63, 7.73, 10.79], [5.08, 6.8, 10.9], [5.08, 5.08, 11.03], [3.63, 1.51, 11.65], [3.63, 12.95, 11.87], [5.08, 12.02, 11.89], [3.63, 4.63, 11.9], [3.63, 8.77, 12.24], [5.08, 9.24, 13.03], [5.08, 10.97, 13.24], [3.63, 2.19, 13.24], [3.63, 3.91, 13.46], [5.08, 4.41, 14.26], [5.08, 8.55, 14.61], [3.63, 1.15, 14.62], [5.08, 0.2, 14.65], [5.08, 11.64, 14.84], [3.63, 8.1, 15.45], [3.63, 6.38, 15.64], [5.08, 5.43, 15.66], [3.63, 11.19, 15.67], [3.63, 2.17, 16.02], [5.08, 2.67, 16.83], [5.08, 4.39, 17.04], [3.63, 8.77, 17.04], [3.63, 10.49, 17.26], [5.08, 10.99, 18.06], [5.08, 1.97, 18.41], [3.63, 7.73, 18.42], [5.08, 6.78, 18.45], [5.08, 5.06, 18.63], [3.63, 1.52, 19.25], [3.63, 12.96, 19.43], [5.08, 12.01, 19.46], [3.63, 4.61, 19.47], [3.63, 8.75, 19.82], [5.08, 9.25, 20.62], [5.08, 10.98, 20.85], [3.62, 2.16, 20.84], [3.63, 3.88, 21.02], [5.08, 4.34, 21.82], [5.07, 8.62, 22.22], [3.61, 1.17, 22.24], [5.06, 0.2, 22.33], [5.07, 11.62, 22.46], [3.62, 8.1, 23.05], [3.63, 6.4, 22.97], [5.07, 5.48, 23.13], [3.6, 11.2, 23.3], [3.6, 2.3, 23.56], [4.97, 2.99, 24.37], [5.09, 4.61, 24.57], [3.59, 8.63, 24.67], [3.59, 10.3, 24.76], [5.02, 10.74, 25.7], [5.0, 2.19, 25.93], [3.59, 1.58, 26.63], [3.57, 13.03, 26.4], [5.01, 12.14, 26.64], [0.82, 11.21, 46.69], [5.48, 2.68, 46.82], [1.43, 0.49, 46.43], [4.39, 12.59, 45.94], [0.78, 1.93, 45.67], [5.06, 9.62, 45.39], [2.38, 11.09, 44.58], [3.7, 12.28, 44.36], [5.8, 1.54, 44.12], [2.93, 0.53, 43.61], [5.01, 11.73, 43.29], [0.79, 9.55, 43.04], [0.82, 0.24, 41.79], [2.41, 11.23, 41.58], [1.56, 2.72, 41.28], [4.45, 1.68, 40.82], [3.71, 10.68, 40.5], [5.04, 11.83, 40.24], [2.41, 0.14, 39.49], [3.74, 1.29, 39.24], [2.99, 10.29, 38.92], [2.97, 2.67, 38.46], [5.04, 0.74, 38.16], [0.81, 11.73, 37.94], [0.82, 2.4, 36.67], [2.41, 0.23, 36.46], [4.47, 11.45, 36.16], [1.55, 10.41, 35.7], [3.71, 12.84, 35.37], [5.04, 0.83, 35.12], [2.41, 2.29, 34.37], [0.83, 10.02, 34.12], [2.99, 12.45, 33.8], [5.87, 11.41, 33.34], [5.04, 2.9, 33.04], [0.81, 0.72, 32.82], [3.65, 11.14, 31.47], [2.63, 2.0, 31.37], [4.67, 0.29, 30.35], [1.19, 12.1, 30.86], [3.82, 1.94, 30.07], [2.26, 9.4, 29.92], [5.1, 11.7, 28.24], [0.6, 12.73, 29.31], [3.65, 1.77, 28.24], [1.09, 1.17, 29.04], [1.99, 11.81, 28.27], [3.69, 8.96, 27.62], [3.72, 4.63, 46.69], [2.58, 9.26, 46.82], [4.33, 7.07, 46.43], [1.48, 6.01, 45.94], [3.69, 8.51, 45.67], [2.16, 3.04, 45.39], [5.28, 4.51, 44.58], [0.8, 5.7, 44.36], [2.9, 8.12, 44.12], [5.83, 7.11, 43.61], [2.11, 5.15, 43.29], [3.7, 2.97, 43.04], [3.72, 6.82, 41.79], [5.31, 4.65, 41.58], [4.47, 9.3, 41.28], [1.55, 8.25, 40.82], [0.8, 4.1, 40.5], [2.13, 5.25, 40.24], [5.31, 6.72, 39.49], [0.83, 7.87, 39.24], [5.89, 3.71, 38.92], [5.87, 9.25, 38.46], [2.14, 7.32, 38.16], [3.72, 5.15, 37.94], [3.72, 8.98, 36.67], [5.31, 6.81, 36.46], [1.56, 4.88, 36.16], [4.45, 3.83, 35.7], [0.8, 6.26, 35.37], [2.13, 7.41, 35.12], [5.31, 8.87, 34.37], [3.74, 3.44, 34.12], [5.89, 5.87, 33.8], [2.97, 4.83, 33.34], [2.14, 9.48, 33.04], [3.72, 7.3, 32.82], [0.98, 4.49, 31.54], [5.35, 9.1, 31.05], [1.54, 6.96, 31.05], [4.56, 6.05, 30.61], [0.87, 8.33, 30.15], [5.19, 2.93, 30.36], [2.86, 3.95, 29.56], [3.93, 5.33, 29.1], [0.26, 7.94, 28.53], [3.0, 6.51, 28.15], [5.29, 4.83, 28.16], [0.8, 6.15, 26.14]], "largest_force_eV_per_A": 0.079}, "notes_on_the_results": {"known_limit": "An outer plane is only partly filled on Si₃N₄(11-20) (which keeps Si₂N of a plane of Si₂N₂). Such a face's bare levels may be far from a real surface's, and so may the line-up where the crystals hardly bond. The comparison with measurements didn't count these among its partly filled polar planes. Where a line on other endings gives only their values, their warnings weren't printed. Such an ending may have a field, charge in its bands, next to no gap or rearranged atoms, as about half of those in a test of junctions did. Our DFT code often warns that a k-mesh, which is shifted off Γ, lacks the crystal's symmetry. For 107 bulk crystals with that warning, the HSE06 gaps were within 0.1 eV of VASP's. Its effect on the slabs is untested.", "warnings": ["The slab of Si₃N₄ carries a field, by which its levels are put 0.46 eV lower at the interface than in its middle. The values are less sure for that.", "Alone, the slab of Si₃N₄ has states deep in its gap, as a face that isn't fully reconstructed does. Its bare levels, the dipole and the work may therefore be far from a real surface's.", "The joined cell has next to no gap in r²SCAN, so the offsets depend on how the states there are filled.", "The interface has rearranged, moving an atom of Ba in BaMoO₄ by 3.6 Å. The work includes that, and another search could end elsewhere."]}, "run_times": ["structure search with the learned potential PET-MAD and D3 (236 atoms): 1,011 s on 16 vCPUs (AMD EPYC).", "r²SCAN+rVV10 potentials and edges of a bulk crystal in our DFT code, 2 runs (12 to 14 atoms): 6 to 7 s each on 16 vCPUs (AMD EPYC).", "HSE06 band edges of a bulk crystal in our DFT code, 2 runs (12 to 14 atoms): 9 to 12 s each on 16 vCPUs (AMD EPYC).", "r²SCAN+rVV10 relaxation of a slab in our DFT code, 5 runs (96 to 236 atoms): 265 to 2,326 s each on 16 vCPUs (AMD EPYC, Intel Xeon).", "r²SCAN+rVV10 single point of a slab in our DFT code, 5 runs (96 to 236 atoms): 49 to 238 s each on 16 vCPUs (AMD EPYC)."]}